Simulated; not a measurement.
{"material": "Fm-3m PrH₂(111) on I4₁/amd HfSiO₄(100)", "family": "metals on semiconductors and insulators", "design": {"substrate": "HfSiO4", "film": "PrH2", "fit": 1}, "method": "One abrupt interface between two stoichiometric slabs in vacuum, at 0 K, with the film strained to the substrate. Indices are on the axes of each space group's standard setting. Each crystal was relaxed beforehand in r²SCAN+rVV10 in VASP. The learned potential PET-MAD ranked its faces and endings, and with D3 chose the arrangement, and but for magnetic metals and some other magnets set the film's thinning and inner displacements and each slab's far face, which DFT holds as they are. r²SCAN+rVV10 in our DFT code (PAW, 480 eV, dipole correction) relaxed up to 6 Å on each side of the interface, and the same atoms of each slab alone, for up to three pairs of endings. The values are those of the pair with the highest work of separation less the cost of its two cuts, which is the potential's less what the bare slabs gain in DFT. Band edges are those of the unstrained bulk crystals in HSE06, plus any spin–orbit shift from r²SCAN in VASP, lined up by the atoms' potentials in each slab's middle, and followed to the interface along any field there.", "check_against_measurements": {"summary": "The barriers were compared with published measurements on 249 pairs, whatever face was measured and with a pair's two barriers related by its measured gap, and were 0.45 eV off for electrons and 0.53 for holes (root mean square), with the largest misses on wide gaps. Their differences between two substrates under one metal beat predicting none, though for electrons only narrowly without the gaps of over 5 eV, but those between two metals on one substrate didn't: they were 0.44 eV off against 0.38, though 70% of those measured at 0.2 eV or more had the right sign. The works were compared with those of 62 pairs, mostly from liquid drops on ceramics or glass and then raised by 28% (the median by which the solid metals' calculated surface energies exceed their liquids' measured surface tensions), and were 0.76 J/m² too high on average, most of all on nitrides, SiC and diamond, and their differences were worse than predicting none (1.04 against 0.54 J/m²). The dipole is unchecked. Where two metals' barriers were calculated to differ by 0.65 eV or more, the measured difference was typically a third of that, so a ranking of metals is the calculation's, and may not hold in real contacts. The 25 electron barriers that were calculated at 0.6 eV or less, with 1.5 eV or more for holes, were 0.5 eV too low on average. About a fifth of the library was added after this comparison: most of its magnets, ordered alloys and semimetals, every crystal of over 24 atoms, and those with Pr, Nd or a noble gas. Eleven electron barriers with those metals, seven of them Cr's, were then 0.77 eV off, or 0.43 without Cr on BN, which was 2.2 eV too low. Three more were stopped unfinished.", "properties": {"electron barrier": {"bar": "missed, with an error in a change of substrate of 0.63 eV, against a bar of 0.40 and 1.31 for predicting no change", "least_change_taken_as_resolved": "0.65 eV"}, "hole barrier": {"bar": "missed, with an error in a change of substrate of 0.80 eV, against a bar of 0.40 and 1.71 for predicting no change", "least_change_taken_as_resolved": "0.8 eV"}}, "failed": {"a barrier's change between two metals on one substrate": "an error of 0.44 eV, against a bar of 0.40 and 0.38 for predicting no change", "work of separation": "an error in a change of 1.04 J/m², against a bar of 0.45 and 0.54 for predicting no change"}}, "known_limit": "Against measurements of liquid metals on crystals with a gap, this method's works of separation did worse than predicting no change. They are those of ideal, clean faces, and can be many times the measured ones, above all on diamond, SiC and nitrides.", "warnings": ["The 4f electrons of Pr are held in the core, as for a trivalent atom, by pslibrary's PAW files with an added f projector that was set by agreement with VASP.", "Nothing tests how far the two crystals would react in time, or whether this interface could be grown. Other faces, endings or oxygen contents can give very different values."], "caution": "Some of these results are doubtful; see the notes after them.", "substrate": {"formula": "HfSiO4", "space_group": "I4_1/amd", "lattice_lengths_A": [6.557, 6.557, 5.963], "face": "(100)", "cells_in_the_ending": 1, "outer_planes_before_relaxing": "O₂, Hf₂Si₂O₄ at 1.2 Å, O₂ at 2.4 Å", "on_the_relaxed_bare_face": "each element's outermost atom lies at a depth of 0.0 Å for O, 1.1 Å for Si and 1.2 Å for Hf", "hse06_gap_eV": 7.29, "r2scan_rvv10_gap_without_spin_orbit_coupling_eV": 6.06, "spin_orbit_coupling_included": true, "bare_ionisation_energy_eV": 9.15, "bare_electron_affinity_eV": 1.86}, "film": {"formula": "PrH2", "space_group": "Fm-3m", "lattice_lengths_A": [5.542, 5.542, 5.542], "face": "(111)", "cells_in_the_ending": 1, "outer_planes_before_relaxing": "H, Pr at 0.8 Å, H at 1.6 Å", "on_the_relaxed_bare_face": "each element's outermost atom lies at a depth of 0.0 Å for H and 1.0 Å for Pr", "note": "The lattice lengths are the unstrained crystal's, and the bare levels the strained film's.", "bare_work_function_eV": 2.93}, "fit": "6 cells of PrH₂(111) on 2 of HfSiO₄(100), with [1-21] along [010], in 78.2 Å² and 216 atoms; the film is strained by +1.4% and −3.4% in the plane and +0.4% along its normal", "values": {"electron_barrier_eV": 1.22, "hole_barrier_eV": 6.07, "work_of_separation_J_per_m2": 1.33, "shortest_distance_across_A": 1.93, "interface_dipole_eV": -0.15}, "standard_errors": {}, "definitions": {"electron_barrier_eV": "The substrate's conduction edge less the Fermi level.", "hole_barrier_eV": "The Fermi level less the substrate's valence edge.", "work_of_separation_J_per_m2": "The energy to part the interface into two relaxed slabs, with the film still strained.", "shortest_distance_across_A": "The shortest distance between an atom of the substrate and one of the film.", "interface_dipole_eV": "How far joining raises the film's levels against the substrate's, from where a common vacuum level puts them."}, "search": ["the learned potential PET-MAD, with D3's dispersion, relaxed 32 placings, and has a work of separation of 1.67 J/m² for this one", "HfSiO₄ ends, before relaxing and in one cell of its face, in O₂, Hf₂Si₂O₄ at 1.2 Å, O₂ at 2.4 Å", "PrH₂ ends, before relaxing and in one cell of its face, in H, Pr at 0.8 Å, H at 1.6 Å", "the potential has no spin, and was given La in place of Pr"], "other_endings": [], "bonding": "shortest distance across 1.93 Å (H–Hf, the film's atom first); contacts within 1.17 times their covalent radii and 0.7 Å of both atoms' shortest: H–Hf 5.1 per nm² at 1.93–2.05 Å, Pr–O 10.2 per nm² at 2.58–3.04 Å", "structure": {"cell_A": [[0.0, 6.557, 0.0], [-11.925, 0.0, 0.0], [0.0, 0.0, 44.8]], "symbols": "O O Hf Hf Si Si O O O O O O O O Hf Hf Si Si O O O O O O O O Hf Hf Si Si O O O O O O O O Hf Hf Si Si O O O O O O O O Hf Hf Si Si O O O O O O O O Hf Hf Si Si O O O O O O O O Hf Hf Si Si O O O O O O O O Hf Hf Si Si O O O O O O O O Hf Hf Si Si O O O O O O O O Hf Hf Si Si O O O O O O O O Hf Hf Si Si O O O O O O O O Hf Hf Si Si O O O O O O H Pr H H Pr H H Pr H H Pr H H Pr H H Pr H H Pr H H Pr H H Pr H H Pr H H Pr H H Pr H H Pr H H Pr H H Pr H H Pr H H Pr H H Pr H H Pr H H Pr H H Pr H H Pr H H Pr H H Pr H", "substrate_atoms": 144, "positions_from_the_learned_potential_A": [[-1.24, 3.28, 6.65], [-0.25, 0.0, 6.65], [-4.54, 6.56, 7.88], [-2.91, 3.28, 7.88], [-6.0, 3.28, 7.71], [-1.46, 6.55, 7.71], [-4.85, 2.09, 7.7], [-2.6, 1.18, 7.7], [-4.85, 4.46, 7.7], [-2.6, 5.37, 7.7], [-0.48, 6.56, 9.06], [-1.02, 3.28, 9.06], [-4.08, 6.56, 9.9], [-3.38, 3.28, 9.9], [-1.47, 3.28, 11.11], [-5.98, 6.56, 11.11], [-2.99, 6.56, 11.12], [-4.46, 3.28, 11.12], [-1.92, 5.34, 11.12], [-5.53, 4.49, 11.12], [-1.92, 1.21, 11.12], [-5.54, 2.06, 11.12], [-3.4, 3.28, 12.33], [-4.06, 6.56, 12.33], [-1.08, 3.28, 13.18], [-0.41, 6.56, 13.18], [-4.47, 6.56, 14.4], [-2.98, 3.28, 14.4], [-5.96, 3.28, 14.4], [-1.49, 6.56, 14.4], [-4.89, 2.07, 14.4], [-2.57, 1.21, 14.4], [-4.89, 4.49, 14.4], [-2.57, 5.34, 14.4], [-0.41, 0.0, 15.61], [-1.08, 3.28, 15.61], [-4.06, 6.56, 16.46], [-3.4, 3.28, 16.46], [-1.49, 3.28, 17.67], [-5.96, 6.56, 17.67], [-2.98, 6.56, 17.67], [-4.47, 3.28, 17.67], [-1.9, 5.34, 17.67], [-5.55, 4.49, 17.67], [-1.9, 1.21, 17.67], [-5.55, 2.07, 17.67], [-3.4, 3.28, 18.89], [-4.06, 6.56, 18.89], [-1.08, 3.28, 19.74], [-0.41, 6.56, 19.74], [-4.46, 0.0, 20.89], [-2.99, 3.28, 20.89], [-5.96, 3.28, 20.94], [-1.49, 0.0, 20.94], [-4.89, 2.07, 20.98], [-2.56, 1.22, 20.98], [-4.89, 4.5, 20.98], [-2.56, 5.35, 20.98], [-0.44, 0.0, 22.19], [-1.05, 3.28, 22.17], [-4.05, 0.02, 23.05], [-3.4, 3.3, 23.04], [-1.51, 3.28, 24.16], [-5.94, 0.01, 24.17], [-3.0, 0.01, 24.28], [-4.46, 3.3, 24.26], [-1.92, 5.34, 24.3], [-5.56, 4.49, 24.32], [-1.89, 1.21, 24.34], [-5.53, 2.07, 24.29], [-3.42, 3.26, 25.5], [-4.03, 6.52, 25.53], [-7.2, 3.28, 6.65], [-6.21, 0.0, 6.65], [-10.51, 6.56, 7.88], [-8.87, 3.28, 7.88], [-0.04, 3.28, 7.71], [-7.42, 6.55, 7.71], [-10.82, 2.09, 7.7], [-8.56, 1.18, 7.7], [-10.82, 4.46, 7.7], [-8.56, 5.37, 7.7], [-6.44, 6.56, 9.06], [-6.98, 3.28, 9.06], [-10.04, 6.56, 9.9], [-9.34, 3.28, 9.9], [-7.43, 3.28, 11.11], [-0.02, 6.56, 11.11], [-8.95, 6.56, 11.12], [-10.43, 3.28, 11.12], [-7.88, 5.34, 11.12], [-11.5, 4.49, 11.12], [-7.88, 1.21, 11.12], [-11.5, 2.06, 11.12], [-9.36, 3.28, 12.33], [-10.02, 6.56, 12.33], [-7.04, 3.28, 13.18], [-6.38, 6.56, 13.18], [-10.43, 6.56, 14.4], [-8.94, 3.28, 14.4], [-11.92, 3.28, 14.4], [-7.45, 6.56, 14.4], [-10.85, 2.07, 14.4], [-8.53, 1.21, 14.4], [-10.85, 4.49, 14.4], [-8.53, 5.34, 14.4], [-6.38, 0.0, 15.61], [-7.04, 3.28, 15.61], [-10.02, 6.56, 16.46], [-9.36, 3.28, 16.46], [-7.45, 3.28, 17.67], [-11.92, 6.56, 17.67], [-8.94, 6.56, 17.67], [-10.43, 3.28, 17.67], [-7.87, 5.34, 17.67], [-11.51, 4.49, 17.67], [-7.87, 1.21, 17.67], [-11.51, 2.07, 17.67], [-9.36, 3.28, 18.89], [-10.02, 6.56, 18.89], [-7.04, 3.28, 19.74], [-6.38, 6.56, 19.74], [-10.43, 6.55, 20.9], [-8.95, 3.28, 20.89], [-11.92, 3.28, 20.93], [-7.46, 6.56, 20.93], [-10.85, 2.06, 20.98], [-8.53, 1.21, 20.97], [-10.85, 4.49, 20.97], [-8.52, 5.34, 20.97], [-6.41, 0.0, 22.18], [-7.01, 3.28, 22.18], [-10.01, 6.53, 23.04], [-9.36, 3.27, 23.04], [-7.47, 3.28, 24.18], [-11.9, 6.55, 24.18], [-8.96, 6.54, 24.26], [-10.42, 3.26, 24.25], [-7.85, 5.35, 24.35], [-11.48, 4.5, 24.29], [-7.9, 1.22, 24.29], [-11.53, 2.07, 24.3], [-9.38, 3.3, 25.5], [-10.02, 0.04, 25.49], [-6.68, 0.78, 38.15], [-10.65, 5.11, 37.18], [-8.67, 6.17, 36.38], [-10.65, 5.1, 34.84], [-8.66, 6.15, 33.94], [-6.67, 0.64, 33.06], [-8.65, 6.13, 31.49], [-6.65, 0.66, 30.66], [-10.63, 4.98, 29.7], [-6.65, 0.71, 28.24], [-6.71, 5.01, 27.52], [-8.71, 6.0, 27.94], [-10.65, 0.78, 38.15], [-2.7, 5.11, 37.18], [-0.72, 6.17, 36.38], [-2.7, 5.1, 34.84], [-0.71, 6.15, 33.94], [-10.65, 0.64, 33.06], [-0.72, 6.16, 31.51], [-10.65, 0.64, 30.64], [-2.68, 4.95, 29.69], [-10.71, 0.59, 28.18], [-10.62, 4.92, 27.32], [-0.53, 6.26, 26.2], [-8.66, 4.06, 38.15], [-0.71, 1.84, 37.18], [-10.66, 2.89, 36.38], [-0.71, 1.82, 34.84], [-10.65, 2.87, 33.94], [-8.66, 3.92, 33.06], [-10.65, 2.86, 31.52], [-8.67, 3.89, 30.64], [-0.73, 1.7, 29.85], [-8.64, 3.81, 28.18], [-8.71, 1.63, 27.32], [-0.97, 3.55, 26.09], [-2.7, 0.78, 38.15], [-6.67, 5.11, 37.18], [-4.69, 6.17, 36.38], [-6.67, 5.1, 34.84], [-4.68, 6.15, 33.94], [-2.7, 0.64, 33.06], [-4.69, 6.13, 31.51], [-2.72, 0.62, 30.63], [-6.69, 4.98, 29.82], [-2.72, 0.52, 28.12], [-2.67, 4.89, 27.3], [-6.47, 0.31, 26.09], [-0.71, 4.06, 38.15], [-4.69, 1.84, 37.18], [-2.71, 2.89, 36.38], [-4.68, 1.82, 34.84], [-2.7, 2.87, 33.94], [-0.71, 3.92, 33.06], [-2.69, 2.85, 31.48], [-0.68, 3.94, 30.66], [-4.69, 1.7, 29.69], [-0.67, 3.97, 28.25], [-0.74, 1.7, 27.55], [-2.73, 2.74, 28.17], [-4.69, 4.06, 38.15], [-8.66, 1.84, 37.18], [-6.68, 2.89, 36.38], [-8.66, 1.82, 34.84], [-6.67, 2.87, 33.94], [-4.68, 3.92, 33.06], [-6.67, 2.88, 31.51], [-4.68, 3.92, 30.63], [-8.65, 1.67, 29.7], [-4.72, 3.93, 28.11], [-4.68, 1.67, 27.32], [-6.91, 2.99, 26.19]], "relaxed_positions_A": [[-1.24, 3.28, 6.65], [-0.25, 0.0, 6.65], [-4.54, 6.56, 7.88], [-2.91, 3.28, 7.88], [-6.0, 3.28, 7.71], [-1.46, 6.55, 7.71], [-4.85, 2.09, 7.7], [-2.6, 1.18, 7.7], [-4.85, 4.46, 7.7], [-2.6, 5.37, 7.7], [-0.48, 6.56, 9.06], [-1.02, 3.28, 9.06], [-4.08, 6.56, 9.9], [-3.38, 3.28, 9.9], [-1.47, 3.28, 11.11], [-5.98, 6.56, 11.11], [-2.99, 6.56, 11.12], [-4.46, 3.28, 11.12], [-1.92, 5.34, 11.12], [-5.53, 4.49, 11.12], [-1.92, 1.21, 11.12], [-5.54, 2.06, 11.12], [-3.4, 3.28, 12.33], [-4.06, 6.56, 12.33], [-1.08, 3.28, 13.18], [-0.41, 6.56, 13.18], [-4.47, 6.56, 14.4], [-2.98, 3.28, 14.4], [-5.96, 3.28, 14.4], [-1.49, 6.56, 14.4], [-4.89, 2.07, 14.4], [-2.57, 1.21, 14.4], [-4.89, 4.49, 14.4], [-2.57, 5.34, 14.4], [-0.41, 0.0, 15.61], [-1.08, 3.28, 15.61], [-4.06, 6.56, 16.46], [-3.4, 3.28, 16.46], [-1.49, 3.28, 17.67], [-5.96, 6.56, 17.67], [-2.98, 6.56, 17.67], [-4.47, 3.28, 17.67], [-1.9, 5.34, 17.67], [-5.55, 4.49, 17.67], [-1.9, 1.21, 17.67], [-5.55, 2.07, 17.67], [-3.4, 3.28, 18.89], [-4.06, 6.56, 18.89], [-1.08, 3.28, 19.74], [-0.41, 6.56, 19.74], [-4.48, 0.0, 20.96], [-2.99, 3.28, 20.95], [-5.97, 3.28, 20.96], [-1.49, -0.0, 20.95], [-4.9, 2.07, 20.95], [-2.57, 1.21, 20.96], [-4.9, 4.49, 20.96], [-2.57, 5.34, 20.95], [-0.43, -0.01, 22.17], [-1.09, 3.27, 22.16], [-4.06, -0.0, 23.04], [-3.44, 3.28, 23.01], [-1.54, 3.26, 24.21], [-5.95, -0.01, 24.24], [-3.01, -0.01, 24.28], [-4.48, 3.28, 24.26], [-1.94, 5.32, 24.27], [-5.58, 4.48, 24.3], [-1.92, 1.2, 24.28], [-5.55, 2.05, 24.28], [-3.42, 3.25, 25.48], [-4.03, 6.51, 25.52], [-7.2, 3.28, 6.65], [-6.21, 0.0, 6.65], [-10.51, 6.56, 7.88], [-8.87, 3.28, 7.88], [-0.04, 3.28, 7.71], [-7.42, 6.55, 7.71], [-10.82, 2.09, 7.7], [-8.56, 1.18, 7.7], [-10.82, 4.46, 7.7], [-8.56, 5.37, 7.7], [-6.44, 6.56, 9.06], [-6.98, 3.28, 9.06], [-10.04, 6.56, 9.9], [-9.34, 3.28, 9.9], [-7.43, 3.28, 11.11], [-0.02, 6.56, 11.11], [-8.95, 6.56, 11.12], [-10.43, 3.28, 11.12], [-7.88, 5.34, 11.12], [-11.5, 4.49, 11.12], [-7.88, 1.21, 11.12], [-11.5, 2.06, 11.12], [-9.36, 3.28, 12.33], [-10.02, 6.56, 12.33], [-7.04, 3.28, 13.18], [-6.38, 6.56, 13.18], [-10.43, 6.56, 14.4], [-8.94, 3.28, 14.4], [-11.92, 3.28, 14.4], [-7.45, 6.56, 14.4], [-10.85, 2.07, 14.4], [-8.53, 1.21, 14.4], [-10.85, 4.49, 14.4], [-8.53, 5.34, 14.4], [-6.38, 0.0, 15.61], [-7.04, 3.28, 15.61], [-10.02, 6.56, 16.46], [-9.36, 3.28, 16.46], [-7.45, 3.28, 17.67], [-11.92, 6.56, 17.67], [-8.94, 6.56, 17.67], [-10.43, 3.28, 17.67], [-7.87, 5.34, 17.67], [-11.51, 4.49, 17.67], [-7.87, 1.21, 17.67], [-11.51, 2.07, 17.67], [-9.36, 3.28, 18.89], [-10.02, 6.56, 18.89], [-7.04, 3.28, 19.74], [-6.38, 6.56, 19.74], [-10.43, 6.55, 20.96], [-8.95, 3.27, 20.96], [-11.93, 3.28, 20.95], [-7.46, 6.56, 20.95], [-10.86, 2.06, 20.96], [-8.53, 1.21, 20.94], [-10.85, 4.49, 20.96], [-8.53, 5.34, 20.95], [-6.4, 0.01, 22.17], [-7.04, 3.27, 22.18], [-9.99, 6.56, 23.01], [-9.39, 3.24, 23.04], [-7.51, 3.28, 24.25], [-11.93, 6.53, 24.23], [-8.99, 6.54, 24.29], [-10.45, 3.25, 24.28], [-7.89, 5.34, 24.28], [-11.52, 4.48, 24.23], [-7.91, 1.21, 24.35], [-11.56, 2.05, 24.3], [-9.41, 3.27, 25.52], [-10.14, 0.02, 25.43], [-6.63, 0.8, 38.05], [-10.6, 5.13, 37.08], [-8.62, 6.18, 36.27], [-10.6, 5.12, 34.74], [-8.61, 6.17, 33.84], [-6.62, 0.66, 32.96], [-8.61, 6.17, 31.44], [-6.62, 0.7, 30.62], [-10.58, 4.99, 29.76], [-6.6, 0.68, 28.28], [-6.66, 5.0, 27.68], [-8.47, 6.0, 27.0], [-10.61, 0.8, 38.05], [-2.65, 5.13, 37.08], [-0.67, 6.18, 36.27], [-2.65, 5.12, 34.74], [-0.66, 6.17, 33.84], [-10.6, 0.66, 32.96], [-0.66, 6.17, 31.45], [-10.59, 0.64, 30.6], [-2.65, 4.92, 29.69], [-10.57, 0.62, 28.19], [-10.46, 5.0, 27.44], [-0.57, 6.3, 26.18], [-8.62, 4.08, 38.05], [-0.67, 1.85, 37.08], [-10.61, 2.91, 36.27], [-0.66, 1.84, 34.74], [-10.6, 2.89, 33.84], [-8.61, 3.94, 32.96], [-10.62, 2.87, 31.45], [-8.63, 3.92, 30.64], [-0.71, 1.71, 29.83], [-8.6, 3.9, 28.26], [-8.59, 1.68, 27.45], [-1.02, 3.44, 26.06], [-2.66, 0.8, 38.05], [-6.63, 5.13, 37.08], [-4.65, 6.18, 36.27], [-6.63, 5.12, 34.74], [-4.64, 6.17, 33.84], [-2.65, 0.66, 32.96], [-4.66, 6.15, 31.45], [-2.67, 0.58, 30.63], [-6.64, 4.99, 29.93], [-2.65, 0.54, 28.14], [-2.62, 4.91, 27.36], [-6.38, 0.18, 26.11], [-0.67, 4.08, 38.05], [-4.64, 1.85, 37.08], [-2.66, 2.91, 36.27], [-4.64, 1.84, 34.74], [-2.65, 2.89, 33.84], [-0.66, 3.94, 32.96], [-2.64, 2.84, 31.4], [-0.64, 3.97, 30.63], [-4.59, 1.72, 29.72], [-0.6, 3.96, 28.21], [-0.65, 1.7, 27.58], [-2.64, 2.75, 28.05], [-4.64, 4.08, 38.05], [-8.62, 1.85, 37.08], [-6.64, 2.91, 36.27], [-8.61, 1.84, 34.74], [-6.62, 2.89, 33.84], [-4.64, 3.94, 32.96], [-6.62, 2.9, 31.46], [-4.64, 3.94, 30.63], [-8.62, 1.71, 29.76], [-4.61, 3.91, 28.09], [-4.6, 1.67, 27.4], [-6.92, 3.09, 26.18]], "largest_force_eV_per_A": 0.062}, "notes_on_the_results": {"warnings": ["The joined cell has rearranged, moving an atom of H in PrH₂ by 2.5 Å, and another search could end elsewhere."]}, "run_times": ["structure search with the learned potential PET-MAD and D3 (216 atoms): 650 s on 16 vCPUs (AMD EPYC).", "r²SCAN+rVV10 potentials and edges of a bulk crystal in our DFT code (12 atoms): 7 s on 16 vCPUs (AMD EPYC).", "HSE06 band edges of a bulk crystal in our DFT code (12 atoms): 29 s on 16 vCPUs (Intel Xeon).", "r²SCAN+rVV10 relaxation of a slab in our DFT code, 3 runs (72 to 216 atoms): 59 to 814 s each on 16 vCPUs (AMD EPYC).", "r²SCAN+rVV10 single point of a slab in our DFT code (216 atoms): 506 s on 60 vCPUs (Intel Xeon).", "r²SCAN+rVV10 single point of a slab in our DFT code, 2 runs (72 to 144 atoms): 71 to 522 s each on 16 vCPUs (Intel Xeon)."]}